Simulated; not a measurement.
{"property": "structure and energy of a dislocation's core", "host": "ZnS", "host_structure": "zinc-blende", "dislocation": "90° Shockley partial", "burgers_vector": "1/6⟨112⟩, 2.20 Å long", "line": "⟨110⟩", "glide_plane": "{111}", "form": "S core: glide set, unreconstructed; Zn core: another bonding, which relaxed from the start 'glide set, with the double-period reconstruction', split or spread over 7 Å", "series": "The 90° Shockley partial by host and by form, and the dislocations of ZnS.", "cell": "A periodic cell of 288 atoms, 7.6 Å long along the line, has two straight dislocations of opposite sign, joined by a ribbon of intrinsic stacking fault. Each lies 18 Å from the nearest other, and the cell was strained to cancel its mean stress, except along the line. The two cores are chemically unlike, and can carry opposite charges, which shifts each one's electrostatic potential.", "method": "Plane-wave PAW DFT, at 0 K, with no vibrations or spin–orbit coupling. Every run has a cutoff of 330 eV (the middle of its fade, and below the program's default for many elements) and Gaussian smearing of 0.01 eV. r²SCAN relaxed the structures, at its own lattice. The values in HSE06 and a dielectric-dependent r²SCAN hybrid (18.4% exact exchange, which is 1/ε∞ in r²SCAN) are single points on those. Each supercell's energy follows the DFT code's search for lower electronic states, magnetic ones included. Forces are under 0.005 eV/Å on a 1×1×2 k-mesh that is shifted by a quarter step. The final energies and bands are on Γ-centred meshes, of 1×1×6 in r²SCAN, and 1×1×4 in HSE06 and the dielectric-dependent r²SCAN hybrid.", "search": "Classical potentials, fitted to other crystals of this sort or to this one, relaxed 708 starts from elasticity, some after heating. DFT relaxed 3 of their low or well-known forms. The learned potential PET-MAD then relaxed 320 random leaps from the lowest, and DFT relaxed 3 of its other forms. Any that then split widely, glided or reacted with its partner is left out, though it may be lower. Only neutral, stoichiometric cells of this period were tried.", "definition": "Energies are for each Å of one dislocation, as the mean of the two. The excess is over the same atoms in the perfect crystal, and depends on this cell. The core's energy is that less the array's anisotropic elastic energy and the fault's, such that a lone dipole of width d along x has 2 E_core + 2 K ln(d/b) + γd. So it depends on the choice of b as the core's radius. The excess volume is the cell's over the crystal's for the same atoms, at the crystal's length along the line. Forms are compared by the core's energy, with r²SCAN's elastic and fault energies in every method.", "known_errors": "This kind of calculation missed its check against measurements. Only 4 of 11 HSE06 level depths were within a factor of 1.5 (median error 61%), and those of partials in CdTe, ZnSe and GaN, which charge each other in these cells, were 680–850% too deep. r²SCAN matched 9 of 11 imaged forms, no better than guessing, missing AlN's edge and GaN's mixed core. Two spacings in CdTe were 1% and 11% too wide. Energies and bond lengths are unchecked. For the lowest forms of 12 partials and Lomer dislocations, a cell with 1.8 times the atoms changed the core's energy by 0.005 eV/Å (2%) on average, and the array's HSE06 gap by 0.05 eV (5%). Split and metallic cores can change several times as much. In 19 random cases, twice as many leaps from another seed found a lower form twice, by up to 0.015 eV/Å (4%), and once missed the first search's, by 0.07 eV/Å (12%). In 58 tests of r²SCAN, PBEsol and RPBE on small cells, these settings gave forces within 0.5% of those at 600 eV with the default cores.", "doubts": ["Some of these results are doubtful; see the notes after them."], "excess_energy_eV_per_ang": {"r²SCAN": 0.587, "HSE06": 0.587, "dielectric-dependent r²SCAN hybrid": 0.606}, "in_r²SCAN": {"core_energy_eV_per_ang": 0.329, "elastic_energy_eV_per_ang": 0.251, "prefactor_K_eV_per_ang": 0.125, "fault_energy_mJ_per_m2": 12, "excess_volume_ang3_per_ang": 1.5, "crystal": {"lattice_ang": {"a": 5.39}, "stiffness_GPa": {"C11": 107, "C12": 64, "C44": 50}}}, "forms": {"energy_over_r²SCAN's_lowest_form_eV_per_ang": {"S core: glide set, unreconstructed; Zn core: another bonding, which relaxed from the start 'glide set, with the double-period reconstruction', split or spread over 7 Å": {"r²SCAN": 0.0, "HSE06": 0.0, "dielectric-dependent r²SCAN hybrid": 0.0}, "glide set, unreconstructed": {"r²SCAN": 0.006, "HSE06": 0.007, "dielectric-dependent r²SCAN hybrid": 0.006}}, "agreement": "No method puts another form more than 0.005 eV/Å below r²SCAN's lowest.", "starts_that_gave_no_form_of_their_own": {"glide set, with the single-period reconstruction": "It became like the form: glide set, unreconstructed."}}, "Kohn_Sham_levels": {"about": "In eV above the perfect crystal's valence edge, as the potential at the atoms farthest from the cores places it, and at the mesh's k-points. They include the shifts from the array's strain and its fault. Where has_gap is false, bands overlap or are partly filled. bands has up to four filled and four empty ones that reach into the gap (in a magnetic cell each is one spin's), each as its lowest and highest level, its filling, and at its end nearest mid-gap its shares within 2.3 bonds of the S core and the Zn core (where an even spread gives 0.11).", "r²SCAN": {"crystal's_gap": 2.71, "highest_filled_level": 1.61, "lowest_empty_level": 2.13, "has_gap": true}, "HSE06": {"crystal's_gap": 3.38, "highest_filled_level": 1.71, "lowest_empty_level": 2.75, "has_gap": true, "bands": [[0.76, 0.9, 1.0, 0.96, 0.0], [0.78, 0.92, 1.0, 0.96, 0.0], [1.15, 1.51, 1.0, 0.97, 0.0], [1.51, 1.71, 1.0, 0.94, 0.0], [2.75, 3.28, 0.0, 0.01, 0.7], [2.95, 3.3, 0.0, 0.0, 0.86]]}, "dielectric-dependent r²SCAN hybrid": {"crystal's_gap": 3.95, "highest_filled_level": 1.74, "lowest_empty_level": 3.26, "has_gap": true}}, "structure_in_r²SCAN": {"about": "z is along the line, and y normal to {111}. The atoms nearest to a core are given as element, x, y and z in Å from its middle, and Löwdin charge in e (less the cell's mean). Atoms count as bonded within 1.2 times the crystal's bond, and like ones that share no unlike neighbour within 1.22 times their covalent radii's sum and 1.4 bonds (1.5 if both lack a neighbour). A core is named after the element of most of its oddly bonded atoms.", "cell_ang": [[18.74, -18.76, 0.0], [20.83, 18.76, 0.0], [0.0, 0.0, 7.62]], "S core": {"period_ang": 3.81, "in_7.62_ang_of_line": {"rings_of_3_4_5_or_7_atoms": {}, "atoms_without_their_four_usual_neighbours": {"S bonded to 3 Zn": 4}}, "shortest_and_longest_bonds_ang": {"Zn–S": [2.23, 2.48]}, "least_and_greatest_bond_angle_deg": [97, 120], "least_and_greatest_Voronoi_volume_percent_over_the_crystal's": [-3.1, 8.0], "electron's_potential_energy_around_it_over_the_far_atoms'_eV": 0.6, "atoms": ["S -1.24 -0.17 3.82 -1.17", "S -1.24 -0.17 0.01 -1.17", "S 1.55 -0.20 1.91 -1.18", "S 1.55 -0.20 5.73 -1.18", "Zn -2.14 0.57 1.92 1.19", "Zn -2.14 0.57 5.73 1.19", "Zn 2.42 0.55 3.82 1.20", "Zn 2.42 0.55 0.01 1.20", "Zn -1.43 -2.40 0.01 1.20", "Zn -1.43 -2.40 3.82 1.20", "Zn 1.72 -2.44 1.92 1.20", "Zn 1.72 -2.44 5.73 1.20", "S -0.43 -3.31 1.92 -1.21", "S -0.43 -3.31 5.73 -1.21", "S -1.67 2.97 1.92 -1.18", "S -1.67 2.97 5.73 -1.18", "S 1.88 2.94 3.82 -1.18", "S 1.88 2.94 0.01 -1.18", "Zn 0.65 3.54 5.73 1.19", "Zn 0.65 3.54 1.91 1.19", "S 2.79 -3.31 3.82 -1.20", "S 2.79 -3.31 0.01 -1.20"]}, "Zn core": {"period_ang": 7.62, "in_7.62_ang_of_line": {"rings_of_3_4_5_or_7_atoms": {}, "atoms_without_their_four_usual_neighbours": {"Zn bonded to 3 S": 4}}, "shortest_and_longest_bonds_ang": {"Zn–S": [2.23, 2.51]}, "least_and_greatest_bond_angle_deg": [90, 122], "least_and_greatest_Voronoi_volume_percent_over_the_crystal's": [-4.0, 14.1], "atoms": ["Zn -0.13 0.28 1.92 1.16", "Zn -0.13 0.28 5.72 1.16", "S 0.39 -0.82 3.82 -1.18", "S -0.59 -0.82 0.01 -1.18", "S -0.17 2.51 5.73 -1.20", "S -0.17 2.51 1.91 -1.20", "Zn 2.71 0.03 3.82 1.19", "Zn -2.93 0.09 0.01 1.19", "Zn 3.24 0.20 0.01 1.16", "Zn -0.03 -3.25 3.82 1.19", "Zn -0.18 -3.27 0.01 1.19", "Zn -3.48 0.24 3.82 1.16", "Zn -1.22 3.32 3.82 1.21", "Zn -1.24 3.33 0.01 1.21", "S 3.68 -0.87 1.93 -1.19", "S 3.68 -0.87 5.71 -1.19", "S 3.00 2.32 3.82 -1.20", "Zn 2.05 3.26 5.69 1.21", "Zn 2.05 3.26 1.95 1.21", "S 3.02 2.42 0.01 -1.20", "S -3.87 -0.83 5.75 -1.20", "S -3.87 -0.83 1.90 -1.20", "S 1.07 -3.90 1.88 -1.19", "S 1.07 -3.90 5.76 -1.19", "S -3.31 2.37 0.01 -1.20", "S -3.36 2.47 3.82 -1.20"]}}, "notes_on_the_results": {"doubts": ["A core is split or spread over 7 Å, so its parts lie nearer to the other dislocation than its middle does, and its energy depends on this cell more than a compact one's."]}, "run_times": ["r²SCAN relaxations of a clean dipole's atoms and cell, in the DFT code, 5 runs (288 atoms): 672 to 1,198 s each on 16 vCPUs (AMD EPYC).", "r²SCAN single point of a clean dipole, with a search for lower electronic states, in the DFT code (288 atoms): 25 s on one H200.", "HSE06 single point of a clean dipole, with a search for lower electronic states, in the DFT code (288 atoms): 44 s on one H200.", "dielectric-dependent r²SCAN hybrid single point of a clean dipole, with a search for lower electronic states, in the DFT code (288 atoms): 65 s on one H100.", "r²SCAN relaxations of the stacking fault alone, in the DFT code (12 atoms): 56 s on 8 vCPUs (AMD EPYC).", "a search for other forms of the cores, with the learned potential PET-MAD, 2 runs (288 atoms): 654 to 743 s each on 16 vCPUs (AMD EPYC).", "r²SCAN single point of the perfect supercell, with a search for lower electronic states, in the DFT code (288 atoms): 19 s on one H100.", "HSE06 single point of the perfect supercell, with a search for lower electronic states, in the DFT code (288 atoms): 36 s on one H200.", "dielectric-dependent r²SCAN hybrid single point of the perfect supercell, with a search for lower electronic states, in the DFT code (288 atoms): 47 s on one H200."]}